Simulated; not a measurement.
{"formula": "Tl2InAt3", "space_group": "Immm", "property": "relaxed structure and formation energy", "method": {"name": "r²SCAN+rVV10", "program": "our DFT code", "known_error": "On compounds with a large volume per atom in our tests, it missed measured formation enthalpies by 0.06 eV per atom and volumes by 1.7% on average."}, "notes": ["A learned potential took the relaxation's first steps, and DFT finished it. No distortion of lower symmetry was looked for, except any that an order of spins or orbitals brings, so the crystal may be unstable against one.", "The values with spin–orbit coupling rest on a further run, with no atom moved. All the others leave it out. In our tests on six compounds, our DFT code and VASP differed by 0.01 eV per atom on average in the coupling's effect on the formation energy.", "The hull is built from a list of measured and predicted phases of these elements, in the same method. Most of those were relaxed by a learned potential and then loosely by DFT, which in a few left the potential's cell as it was.", "A label such as At1 counts that element's sites, in the structure's order.", "Our list of phases has no other structure of this formula, so none was compared.", "Nearly all the compounds of At from which the hull is built are copies of like elements' compounds, so a missing competing phase is likelier than usual.", "Spin–orbit coupling, left out unless a result names it, is strong in At. In our r²SCAN tests it raised four astatides' formation energies by 0.2 eV per At atom, lowered KAtF₄'s by as much, and narrowed the astatides' gaps by up to 0.9 eV.", "Astatine has no stable isotope, so this crystal is radioactive.", "Its two gaps alone don't show whether spin–orbit coupling has inverted the bands.", "The gap in r²SCAN+rVV10 is typically 20 to 30% too narrow, by our tests.", "With spin–orbit coupling a gap in r²SCAN+rVV10 is usually too narrow, unless the bands are inverted, so it needn't be nearer the real one than the gap without."], "structure": {"cell": {"a": 4.974, "b": 7.031, "c": 14.908}, "sites": [["Tl", "4i", 0, 0, 0.3323], ["In", "2a", 0, 0, 0], ["At", "2d", 0.5, 0, 0.5], ["At", "4j", 0.5, 0, 0.1646]], "relaxed_in": "r²SCAN+rVV10", "before_relaxation": {"source": "a guess, made by putting other elements into another crystal's structure, with its cell estimated from like compounds, by learned potentials and a fit to DFT's volumes", "space_group": "Immm", "cell": {"a": 5.072, "b": 7.163, "c": 15.164}, "sites": [["Tl", "4i", 0, 0, 0.3318], ["In", "2a", 0, 0, 0], ["At", "2d", 0.5, 0, 0.5], ["At", "4j", 0.5, 0, 0.1627]]}}, "values": {"formation_energy_eV_per_atom": -0.49, "energy_above_hull_meV_per_atom": 29, "band_gap_eV": 1.3, "gap_is_direct": true, "least_direct_gap_eV": 1.3, "density_g_per_cm3": 7.35, "volume_Å3_per_atom": 43.44, "magnetic_order": "none", "formation_energy_with_spin_orbit_eV_per_atom": -0.371, "band_gap_with_spin_orbit_eV": 0.87, "least_direct_gap_with_spin_orbit_eV": 0.87, "dimensions_of_bonding": 3, "is_polar": false, "nearest_neighbours_Å": {"In–At": 3.49, "Tl–At": 3.52}, "neighbours": {"Tl": "6 At (2 at 3.52 and 4 at 3.53 Å) [TlAt₆ octahedron]", "In": "6 At (4 at 3.49 and 2 at 3.52 Å) [InAt₆ octahedron]", "At1": "2 In at 3.52 Å and 4 Tl at 3.53 Å", "At2": "2 In at 3.49 Å and 4 Tl (2 at 3.52 and 2 at 3.53 Å)"}, "lowest_mixture_of_other_formulas": [{"formula": "TlAt", "space_group": "Cmcm", "share_of_atoms": 0.667, "formation_energy_eV_per_atom": -0.584, "structure_is_by_analogy": true}, {"formula": "InAt", "space_group": "Cmcm", "share_of_atoms": 0.333, "formation_energy_eV_per_atom": -0.39, "structure_is_by_analogy": true}], "energy_above_that_mixture_meV_per_atom": 29}, "notes_on_the_results": {"notes": ["The formation energy is relative to hcp Tl, fcc In and solid At₂ (a calculated form, as the solid has never been made).", "The relaxed crystal is itself among the listed phases, one built by analogy with a form of Tl₂InI₃.", "No moments survive from a start with parallel spins.", "The band gap is direct, at the zone-boundary point k = (0.5, 0.5, 0). The conduction bands are as low at the zone-boundary point k = (0, 0.5, 0.5), to within 0.01 eV. Here k is in the reciprocal axes of the conventional cell."]}, "run_times": {"relaxation_and_ground_state": ["The learned potential PET-MAD, first guess at the structure, which DFT may not use (6 atoms): 10 s on 4 vCPUs (AMD EPYC).", "Our DFT code, r²SCAN+rVV10 single point, 2 runs (6 atoms): 19 s (24 k-points) and 58 s (48 k-points, spin-polarised) on 4 vCPUs (Intel Xeon).", "Our DFT code, r²SCAN+rVV10 relaxation (6 atoms, 48 k-points, 15 steps): 4.7 min on 4 vCPUs (Intel Xeon).", "Our DFT code, r²SCAN+rVV10 relaxation (6 atoms, 144 k-points, 8 steps): 52 s on 16 vCPUs (Intel Xeon).", "Our DFT code, r²SCAN+rVV10 single point with band energies, 2 runs (6 atoms, 48 k-points): 27 s (bands at 10 k-points) and 33 s (bands at 44 k-points) on 4 vCPUs (Intel Xeon).", "Our DFT code, r²SCAN+rVV10+SOC single point with band energies (6 atoms, 24 k-points, bands at 9 k-points): 90 s on 4 vCPUs (Intel Xeon).", "Our DFT code, r²SCAN+rVV10+SOC single point with band energies (6 atoms, 24 k-points, with a search for the band edges over many further k-points): 2.3 min on 16 vCPUs (Intel Xeon).", "Together these used 85 vCPU-minutes."]}}